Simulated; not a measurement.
{"series": "Pairs of Ti on a site of Hf with a defect on a site of O in monoclinic HfO2, at the charge -1", "what_changes": "the partner", "about": "These values are gathered from the members' own records, and the series may have further members that aren't given here. A pair of members is compared in the methods that have both. The methods disagree on it if two put it in opposite orders, each by more than any stated margin, and it's otherwise too close to tell if one is within that margin. Signs are counted likewise. A percentage is null where the mean size is within the margin. Agreement between methods doesn't show that they're right.", "quantities": [{"quantity": "the relaxation volume with the Fermi level tied to the valence band's edge, in Å³", "methods_and_checks": ["Plane-wave PAW DFT, from supercells' stresses, with each method on its own lattice. Against measurements, and as a share of their mean size, HSE06 missed the volumes of 12 dopants in Si, Ge, GaAs and diamond by 20% on average, the pressure shifts of 16 levels in Si, Ge, GaAs and InP by 19%, and the traceless dipoles of 6 defects in Si and diamond by 26%, with every clear sign right. Most of those levels' shifts are largely the band's own. No other host was checked, and so no oxide or nitride."], "members": [{"member": "F on a site of O", "HSE06": 2.7, "DD-r²SCAN": 4.2, "r²SCAN": 3.2}, {"member": "N on a site of O", "HSE06": -3.0, "DD-r²SCAN": -1.8, "r²SCAN": -1.9}, {"member": "S on a site of O", "HSE06": 6.7, "DD-r²SCAN": 7.0, "r²SCAN": 7.1}], "agreement": {"margin": 0.7, "all methods": {"on_each_member's_sign": {"agree": 3, "disagree": 0}, "on_each_pair's_order": {"agree": 3, "disagree": 0}}, "DD-r²SCAN against HSE06": {"on_each_member's_sign": {"agree": 3, "disagree": 0}, "on_each_pair's_order": {"agree": 3, "disagree": 0}, "mean_difference": 1.0, "mean_absolute_difference_as_percent_of_the_mean_size": 24.2, "mean_absolute_difference_in_changes_between_members_as_percent_of_their_mean_size": 12.4}, "r²SCAN against HSE06": {"on_each_member's_sign": {"agree": 3, "disagree": 0}, "on_each_pair's_order": {"agree": 3, "disagree": 0}, "mean_difference": 0.667, "mean_absolute_difference_as_percent_of_the_mean_size": 16.1, "mean_absolute_difference_in_changes_between_members_as_percent_of_their_mean_size": 7.2}}}]}